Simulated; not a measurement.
{"material": "Fm-3m Rh(110) on P6₃/mmc BN(0001)", "family": "metals on semiconductors and insulators", "design": {"substrate": "BN", "film": "Rh", "fit": 1}, "method": "One abrupt interface between two stoichiometric slabs in vacuum, at 0 K, with the film strained to the substrate. Indices are on the axes of each space group's standard setting. Each crystal was relaxed beforehand in r²SCAN+rVV10 in VASP. The learned potential PET-MAD ranked its faces and endings, and with D3 chose the arrangement, and but for magnetic metals and some other magnets set the film's thinning and inner displacements and each slab's far face, which DFT holds as they are. r²SCAN+rVV10 in our DFT code (PAW, 480 eV, dipole correction) relaxed up to 6 Å on each side of the interface, and the same atoms of each slab alone, for up to three pairs of endings. The values are those of the pair with the highest work of separation less the cost of its two cuts, which is the potential's less what the bare slabs gain in DFT. Band edges are those of the unstrained bulk crystals in HSE06, plus any spin–orbit shift from r²SCAN in VASP, lined up by the atoms' potentials in each slab's middle, and followed to the interface along any field there.", "check_against_measurements": {"summary": "The barriers were compared with published measurements on 249 pairs, whatever face was measured and with a pair's two barriers related by its measured gap, and were 0.45 eV off for electrons and 0.53 for holes (root mean square), with the largest misses on wide gaps. Their differences between two substrates under one metal beat predicting none, though for electrons only narrowly without the gaps of over 5 eV, but those between two metals on one substrate didn't: they were 0.44 eV off against 0.38, though 70% of those measured at 0.2 eV or more had the right sign. The works were compared with those of 62 pairs, mostly from liquid drops on ceramics or glass and then raised by 28% (the median by which the solid metals' calculated surface energies exceed their liquids' measured surface tensions), and were 0.76 J/m² too high on average, most of all on nitrides, SiC and diamond, and their differences were worse than predicting none (1.04 against 0.54 J/m²). The dipole is unchecked. Where two metals' barriers were calculated to differ by 0.65 eV or more, the measured difference was typically a third of that, so a ranking of metals is the calculation's, and may not hold in real contacts. The 25 electron barriers that were calculated at 0.6 eV or less, with 1.5 eV or more for holes, were 0.5 eV too low on average. About a fifth of the library was added after this comparison: most of its magnets, ordered alloys and semimetals, every crystal of over 24 atoms, and those with Pr, Nd or a noble gas. Eleven electron barriers with those metals, seven of them Cr's, were then 0.77 eV off, or 0.43 without Cr on BN, which was 2.2 eV too low. Three more were stopped unfinished.", "properties": {"electron barrier": {"bar": "missed, with an error in a change of substrate of 0.63 eV, against a bar of 0.40 and 1.31 for predicting no change", "least_change_taken_as_resolved": "0.65 eV"}, "hole barrier": {"bar": "missed, with an error in a change of substrate of 0.80 eV, against a bar of 0.40 and 1.71 for predicting no change", "least_change_taken_as_resolved": "0.8 eV"}}, "failed": {"a barrier's change between two metals on one substrate": "an error of 0.44 eV, against a bar of 0.40 and 0.38 for predicting no change", "work of separation": "an error in a change of 1.04 J/m², against a bar of 0.45 and 0.54 for predicting no change"}}, "known_limit": "Against measurements of liquid metals on crystals with a gap, this method's works of separation did worse than predicting no change. They are those of ideal, clean faces, and can be many times the measured ones, above all on diamond, SiC and nitrides.", "warnings": ["Nothing tests how far the two crystals would react in time, or whether this interface could be grown. Other faces, endings or oxygen contents can give very different values."], "substrate": {"formula": "BN", "space_group": "P6_3/mmc", "lattice_lengths_A": [2.502, 2.502, 6.471], "face": "(0001)", "cells_in_the_ending": 1, "outer_planes_before_relaxing": "BN, BN at 3.2 Å", "on_the_relaxed_bare_face": "each element's outermost atom lies at a depth of 0.0 Å for B and 0.0 Å for N", "hse06_gap_eV": 5.52, "r2scan_rvv10_gap_without_spin_orbit_coupling_eV": 4.72, "spin_orbit_coupling_included": false, "bare_ionisation_energy_eV": 6.59, "bare_electron_affinity_eV": 1.07}, "film": {"formula": "Rh", "space_group": "Fm-3m", "lattice_lengths_A": [3.795, 3.795, 3.795], "face": "(110)", "cells_in_the_ending": 1, "outer_planes_before_relaxing": "Rh, Rh at 1.3 Å, Rh at 2.7 Å", "note": "The lattice lengths are the unstrained crystal's, and the bare levels the strained film's.", "bare_work_function_eV": 4.52}, "fit": "7 cells of Rh(110) on 13 of BN(0001), with [1-11] along [5-4-10], in 70.5 Å² and 219 atoms; the film is strained by +0.9% and −2.0% in the plane and +0.8% along its normal", "values": {"electron_barrier_eV": 2.51, "hole_barrier_eV": 3.01, "work_of_separation_J_per_m2": 0.99, "shortest_distance_across_A": 2.29, "interface_dipole_eV": 0.95}, "standard_errors": {}, "definitions": {"electron_barrier_eV": "The substrate's conduction edge less the Fermi level.", "hole_barrier_eV": "The Fermi level less the substrate's valence edge.", "work_of_separation_J_per_m2": "The energy to part the interface into two relaxed slabs, with the film still strained.", "shortest_distance_across_A": "The shortest distance between an atom of the substrate and one of the film.", "interface_dipole_eV": "How far joining raises the film's levels against the substrate's, from where a common vacuum level puts them."}, "search": ["the learned potential PET-MAD, with D3's dispersion, relaxed 32 placings, and has a work of separation of 0.92 J/m² for this one", "BN ends, before relaxing and in one cell of its face, in BN, BN at 3.2 Å"], "other_endings": [], "bonding": "shortest distance across 2.29 Å (Rh–N, the film's atom first); contacts within 1.17 times their covalent radii and 0.7 Å of both atoms' shortest: Rh–N 9.9 per nm² at 2.29–2.44 Å, Rh–B 7.1 per nm² at 2.42–2.53 Å", "structure": {"cell_A": [[-1.251, 6.501, 0.0], [-10.009, -4.334, 0.0], [0.0, 0.0, 43.2]], "symbols": "B N B N B N B N B N B N B N B N B N B N B N B N B N B N B N B N B N B N B N B N B N B N B N B N B N B N B N B N B N B N B N B N B N B N B N B N B N B N B N B N B N B N B N B N B N B N B N B N B N B N B N B N B N B N B N B N B N B N B N B N B N B N B N B N B N B N B N B N B N B N B N B N B N B N B N B N B N B N Rh Rh Rh Rh Rh Rh Rh Rh Rh Rh Rh Rh Rh Rh Rh Rh Rh Rh Rh Rh Rh Rh Rh Rh Rh Rh Rh Rh Rh Rh Rh Rh Rh Rh Rh Rh Rh Rh Rh Rh Rh Rh Rh Rh Rh Rh Rh Rh Rh Rh Rh Rh Rh Rh Rh Rh Rh Rh Rh Rh Rh Rh Rh", "substrate_atoms": 156, "positions_from_the_learned_potential_A": [[-8.74, -0.72, 6.86], [-7.49, -1.44, 6.86], [-7.52, -1.45, 10.18], [-8.77, -0.73, 10.18], [-8.76, -0.72, 13.55], [-7.51, -1.44, 13.55], [-7.51, -1.44, 16.79], [-8.76, -0.72, 16.79], [-8.76, -0.72, 20.13], [-7.51, -1.44, 20.13], [-7.52, -1.44, 23.46], [-8.78, -0.72, 23.51], [-9.99, 1.44, 6.86], [-8.74, 0.72, 6.86], [-8.77, 0.71, 10.18], [-10.02, 1.44, 10.18], [-10.01, 1.44, 13.55], [-8.76, 0.72, 13.55], [-8.76, 0.72, 16.79], [-10.01, 1.44, 16.79], [-10.01, 1.45, 20.13], [-8.76, 0.72, 20.13], [-8.79, 0.73, 23.59], [-10.03, 1.45, 23.45], [-6.24, -0.72, 6.86], [-4.99, -1.44, 6.86], [-5.01, -1.45, 10.18], [-6.27, -0.73, 10.18], [-6.26, -0.72, 13.55], [-5.0, -1.44, 13.55], [-5.0, -1.44, 16.79], [-6.26, -0.72, 16.79], [-6.26, -0.72, 20.14], [-5.0, -1.44, 20.14], [-5.04, -1.42, 23.62], [-6.29, -0.71, 23.38], [-7.49, 1.44, 6.86], [-6.24, 0.72, 6.86], [-6.27, 0.71, 10.18], [-7.52, 1.44, 10.18], [-7.51, 1.44, 13.55], [-6.26, 0.72, 13.55], [-6.26, 0.72, 16.79], [-7.51, 1.44, 16.79], [-7.51, 1.45, 20.13], [-6.26, 0.72, 20.13], [-6.28, 0.72, 23.44], [-7.52, 1.45, 23.53], [-7.49, -2.89, 6.86], [-7.49, 2.89, 6.86], [-7.52, 2.88, 10.18], [-7.52, -2.9, 10.18], [-7.51, -2.89, 13.55], [-7.51, 2.89, 13.55], [-7.51, 2.89, 16.79], [-7.51, -2.89, 16.79], [-7.51, -2.89, 20.13], [-7.51, 2.89, 20.13], [-7.55, 2.91, 23.61], [-7.54, -2.88, 23.42], [-4.99, 1.44, 6.86], [-3.74, 0.72, 6.86], [-3.76, 0.71, 10.18], [-5.01, 1.44, 10.18], [-5.0, 1.44, 13.55], [-3.75, 0.72, 13.55], [-3.75, 0.72, 16.79], [-5.0, 1.44, 16.79], [-5.0, 1.45, 20.14], [-3.75, 0.72, 20.13], [-3.77, 0.74, 23.5], [-5.04, 1.45, 23.37], [-6.24, 3.61, 6.86], [-4.99, 2.89, 6.86], [-5.01, 2.88, 10.18], [-6.27, 3.6, 10.18], [-6.26, 3.61, 13.55], [-5.0, 2.89, 13.55], [-5.0, 2.89, 16.79], [-6.26, 3.61, 16.79], [-6.26, 3.61, 20.14], [-5.0, 2.89, 20.14], [-5.03, 2.88, 23.54], [-6.28, 3.63, 23.58], [-2.49, 1.44, 6.86], [-1.23, 0.72, 6.86], [-1.26, 0.71, 10.18], [-2.51, 1.44, 10.18], [-2.5, 1.44, 13.55], [-1.25, 0.72, 13.55], [-1.25, 0.72, 16.79], [-2.5, 1.44, 16.79], [-2.5, 1.45, 20.13], [-1.25, 0.72, 20.13], [-1.29, 0.72, 23.54], [-2.52, 1.44, 23.39], [-3.74, 3.61, 6.86], [-2.49, 2.89, 6.86], [-2.51, 2.88, 10.18], [-3.76, 3.6, 10.18], [-3.75, 3.61, 13.55], [-2.5, 2.89, 13.55], [-2.5, 2.89, 16.79], [-3.75, 3.61, 16.79], [-3.75, 3.61, 20.14], [-2.5, 2.89, 20.13], [-2.51, 2.88, 23.5], [-3.78, 3.6, 23.57], [-3.74, -0.72, 6.86], [-3.74, 5.06, 6.86], [-3.76, 5.05, 10.18], [-3.76, -0.73, 10.18], [-3.75, -0.72, 13.55], [-3.75, 5.06, 13.55], [-3.75, 5.06, 16.79], [-3.75, -0.72, 16.79], [-3.75, -0.72, 20.14], [-3.75, 5.06, 20.14], [-3.78, 5.05, 23.65], [-3.77, -0.7, 23.59], [-9.99, -2.89, 6.86], [-8.74, -3.61, 6.86], [-8.77, -3.62, 10.18], [-10.02, -2.9, 10.18], [-10.01, -2.89, 13.55], [-8.76, -3.61, 13.55], [-8.76, -3.61, 16.79], [-10.01, -2.89, 16.79], [-10.01, -2.89, 20.13], [-8.76, -3.61, 20.13], [-8.77, -3.61, 23.51], [-10.04, -2.9, 23.52], [-1.23, 3.61, 6.86], [-9.99, -1.44, 6.86], [-10.02, -1.45, 10.18], [-1.26, 3.6, 10.18], [-1.25, 3.61, 13.55], [-10.01, -1.44, 13.55], [-10.01, -1.44, 16.79], [-1.25, 3.61, 16.79], [-1.25, 3.61, 20.13], [-10.01, -1.44, 20.13], [-10.04, -1.44, 23.55], [-1.27, 3.61, 23.42], [-2.49, 5.78, 6.86], [-1.23, 5.06, 6.86], [-1.26, 5.05, 10.18], [-2.51, 5.77, 10.18], [-2.5, 5.78, 13.55], [-1.25, 5.06, 13.55], [-1.25, 5.06, 16.79], [-2.5, 5.78, 16.79], [-2.5, 5.78, 20.13], [-1.25, 5.06, 20.13], [-1.26, 5.05, 23.53], [-2.53, 5.77, 23.56], [-5.42, -2.23, 36.34], [-7.65, -2.69, 35.13], [-7.74, 1.8, 33.76], [-7.65, -2.69, 32.38], [-5.42, -2.22, 31.08], [-7.65, -2.69, 29.74], [-5.41, -2.23, 28.35], [-7.64, -2.7, 27.03], [-6.63, 4.16, 25.76], [-4.34, 0.25, 36.34], [-6.58, -0.21, 35.13], [-5.42, -2.22, 33.76], [-6.58, -0.21, 32.38], [-4.35, 0.26, 31.08], [-6.58, -0.21, 29.74], [-4.34, 0.25, 28.36], [-6.56, -0.25, 27.03], [-4.3, 0.16, 25.74], [-7.74, 1.8, 36.34], [-9.98, 1.34, 35.13], [-8.81, -0.67, 33.76], [-9.98, 1.34, 32.38], [-7.74, 1.8, 31.08], [-9.97, 1.34, 29.74], [-7.74, 1.8, 28.32], [-9.98, 1.35, 27.03], [-7.74, 1.74, 25.74], [-9.88, -3.15, 36.34], [-2.11, 0.72, 35.13], [-2.2, 5.21, 33.76], [-2.11, 0.72, 32.38], [-9.89, -3.15, 31.08], [-2.1, 0.72, 29.75], [-9.89, -3.14, 28.32], [-2.13, 0.77, 27.04], [-9.89, -3.11, 25.74], [-8.81, -0.68, 36.34], [-1.04, 3.19, 35.13], [-9.88, -3.15, 33.76], [-1.04, 3.2, 32.38], [-8.81, -0.67, 31.08], [-1.03, 3.2, 29.74], [-8.81, -0.67, 28.32], [-1.06, 3.23, 27.03], [-8.83, -0.68, 25.73], [-2.2, 5.2, 36.34], [-4.43, 4.74, 35.13], [-3.27, 2.73, 33.76], [-4.44, 4.74, 32.38], [-2.2, 5.21, 31.08], [-4.43, 4.74, 29.76], [-2.2, 5.22, 28.34], [-4.44, 4.74, 27.07], [-2.24, 5.31, 25.75], [-3.27, 2.73, 36.34], [-5.51, 2.26, 35.13], [-4.34, 0.26, 33.76], [-5.51, 2.27, 32.38], [-3.27, 2.73, 31.08], [-5.51, 2.27, 29.75], [-3.28, 2.74, 28.35], [-5.49, 2.2, 27.05], [-3.32, 2.82, 25.74]], "relaxed_positions_A": [[-8.74, -0.72, 6.86], [-7.49, -1.44, 6.86], [-7.52, -1.45, 10.18], [-8.77, -0.73, 10.18], [-8.76, -0.72, 13.55], [-7.51, -1.44, 13.55], [-7.51, -1.44, 16.79], [-8.76, -0.72, 16.79], [-8.76, -0.72, 20.12], [-7.51, -1.44, 20.12], [-7.52, -1.44, 23.37], [-8.78, -0.72, 23.45], [-9.99, 1.44, 6.86], [-8.74, 0.72, 6.86], [-8.77, 0.71, 10.18], [-10.02, 1.44, 10.18], [-10.01, 1.44, 13.55], [-8.76, 0.72, 13.55], [-8.76, 0.72, 16.79], [-10.01, 1.44, 16.79], [-10.01, 1.45, 20.12], [-8.76, 0.72, 20.12], [-8.8, 0.74, 23.48], [-10.03, 1.45, 23.33], [-6.24, -0.72, 6.86], [-4.99, -1.44, 6.86], [-5.01, -1.45, 10.18], [-6.27, -0.73, 10.18], [-6.26, -0.72, 13.55], [-5.0, -1.44, 13.55], [-5.0, -1.44, 16.79], [-6.26, -0.72, 16.79], [-6.26, -0.72, 20.13], [-5.01, -1.44, 20.13], [-5.05, -1.41, 23.54], [-6.29, -0.7, 23.29], [-7.49, 1.44, 6.86], [-6.24, 0.72, 6.86], [-6.27, 0.71, 10.18], [-7.52, 1.44, 10.18], [-7.51, 1.44, 13.55], [-6.26, 0.72, 13.55], [-6.26, 0.72, 16.79], [-7.51, 1.44, 16.79], [-7.51, 1.45, 20.12], [-6.26, 0.72, 20.12], [-6.28, 0.73, 23.37], [-7.53, 1.46, 23.47], [-7.49, -2.89, 6.86], [-7.49, 2.89, 6.86], [-7.52, 2.88, 10.18], [-7.52, -2.9, 10.18], [-7.51, -2.89, 13.55], [-7.51, 2.89, 13.55], [-7.51, 2.89, 16.79], [-7.51, -2.89, 16.79], [-7.51, -2.89, 20.12], [-7.51, 2.89, 20.13], [-7.55, 2.92, 23.52], [-7.54, -2.87, 23.31], [-4.99, 1.44, 6.86], [-3.74, 0.72, 6.86], [-3.76, 0.71, 10.18], [-5.01, 1.44, 10.18], [-5.0, 1.44, 13.55], [-3.75, 0.72, 13.55], [-3.75, 0.72, 16.79], [-5.0, 1.44, 16.79], [-5.01, 1.45, 20.13], [-3.76, 0.72, 20.13], [-3.77, 0.75, 23.41], [-5.04, 1.46, 23.3], [-6.24, 3.61, 6.86], [-4.99, 2.89, 6.86], [-5.01, 2.88, 10.18], [-6.27, 3.6, 10.18], [-6.26, 3.61, 13.55], [-5.0, 2.89, 13.55], [-5.0, 2.89, 16.79], [-6.26, 3.61, 16.79], [-6.26, 3.61, 20.13], [-5.01, 2.89, 20.13], [-5.04, 2.89, 23.48], [-6.28, 3.64, 23.53], [-2.49, 1.44, 6.86], [-1.23, 0.72, 6.86], [-1.26, 0.71, 10.18], [-2.51, 1.44, 10.18], [-2.5, 1.44, 13.55], [-1.25, 0.72, 13.55], [-1.25, 0.72, 16.79], [-2.5, 1.44, 16.79], [-2.5, 1.45, 20.13], [-1.25, 0.72, 20.12], [-1.28, 0.73, 23.46], [-2.52, 1.44, 23.3], [-3.74, 3.61, 6.86], [-2.49, 2.89, 6.86], [-2.51, 2.88, 10.18], [-3.76, 3.6, 10.18], [-3.75, 3.61, 13.55], [-2.5, 2.89, 13.55], [-2.5, 2.89, 16.79], [-3.75, 3.61, 16.79], [-3.76, 3.61, 20.13], [-2.5, 2.89, 20.12], [-2.51, 2.89, 23.39], [-3.78, 3.6, 23.5], [-3.74, -0.72, 6.86], [-3.74, 5.06, 6.86], [-3.76, 5.05, 10.18], [-3.76, -0.73, 10.18], [-3.75, -0.72, 13.55], [-3.75, 5.06, 13.55], [-3.75, 5.06, 16.79], [-3.75, -0.72, 16.79], [-3.76, -0.72, 20.13], [-3.76, 5.06, 20.13], [-3.78, 5.06, 23.59], [-3.78, -0.7, 23.53], [-9.99, -2.89, 6.86], [-8.74, -3.61, 6.86], [-8.77, -3.62, 10.18], [-10.02, -2.9, 10.18], [-10.01, -2.89, 13.55], [-8.76, -3.61, 13.55], [-8.76, -3.61, 16.79], [-10.01, -2.89, 16.79], [-10.01, -2.89, 20.12], [-8.76, -3.61, 20.12], [-8.77, -3.61, 23.4], [-10.03, -2.89, 23.45], [-1.23, 3.61, 6.86], [-9.99, -1.44, 6.86], [-10.02, -1.45, 10.18], [-1.26, 3.6, 10.18], [-1.25, 3.61, 13.55], [-10.01, -1.44, 13.55], [-10.01, -1.44, 16.79], [-1.25, 3.61, 16.79], [-1.25, 3.61, 20.12], [-10.01, -1.44, 20.12], [-10.04, -1.44, 23.45], [-1.27, 3.61, 23.31], [-2.49, 5.78, 6.86], [-1.23, 5.06, 6.86], [-1.26, 5.05, 10.18], [-2.51, 5.77, 10.18], [-2.5, 5.78, 13.55], [-1.25, 5.06, 13.55], [-1.25, 5.06, 16.79], [-2.5, 5.78, 16.79], [-2.5, 5.78, 20.12], [-1.25, 5.06, 20.12], [-1.26, 5.05, 23.43], [-2.53, 5.77, 23.5], [-5.41, -2.23, 36.33], [-7.65, -2.7, 35.12], [-7.74, 1.8, 33.75], [-7.65, -2.69, 32.38], [-5.41, -2.23, 31.08], [-7.65, -2.7, 29.73], [-5.41, -2.25, 28.34], [-7.64, -2.71, 27.03], [-6.63, 4.16, 25.75], [-4.34, 0.24, 36.33], [-6.58, -0.22, 35.12], [-5.41, -2.23, 33.75], [-6.58, -0.22, 32.38], [-4.34, 0.25, 31.08], [-6.58, -0.22, 29.74], [-4.34, 0.24, 28.36], [-6.56, -0.25, 27.04], [-4.31, 0.16, 25.75], [-7.74, 1.79, 36.33], [-9.97, 1.33, 35.12], [-8.81, -0.68, 33.75], [-9.97, 1.33, 32.38], [-7.74, 1.8, 31.08], [-9.97, 1.33, 29.73], [-7.73, 1.78, 28.32], [-9.98, 1.34, 27.03], [-7.72, 1.73, 25.74], [-9.88, -3.16, 36.33], [-2.11, 0.71, 35.12], [-2.2, 5.2, 33.75], [-2.11, 0.71, 32.38], [-9.88, -3.16, 31.08], [-2.1, 0.72, 29.75], [-9.88, -3.15, 28.32], [-2.13, 0.77, 27.05], [-9.9, -3.11, 25.75], [-8.81, -0.69, 36.33], [-1.04, 3.19, 35.12], [-9.88, -3.16, 33.75], [-1.04, 3.19, 32.38], [-8.81, -0.68, 31.08], [-1.03, 3.19, 29.74], [-8.81, -0.68, 28.31], [-1.05, 3.23, 27.03], [-8.81, -0.69, 25.74], [-2.2, 5.2, 36.33], [-4.43, 4.73, 35.12], [-3.27, 2.72, 33.75], [-4.43, 4.74, 32.38], [-2.2, 5.2, 31.08], [-4.43, 4.74, 29.76], [-2.2, 5.22, 28.33], [-4.44, 4.74, 27.08], [-2.24, 5.3, 25.75], [-3.27, 2.72, 36.33], [-5.5, 2.26, 35.12], [-4.34, 0.25, 33.75], [-5.5, 2.26, 32.38], [-3.27, 2.72, 31.08], [-5.51, 2.26, 29.75], [-3.28, 2.74, 28.35], [-5.49, 2.21, 27.06], [-3.31, 2.82, 25.76]], "largest_force_eV_per_A": 0.038}, "run_times": ["structure search with the learned potential PET-MAD and D3 (219 atoms): 779 s on 16 vCPUs (Intel Xeon).", "r²SCAN+rVV10 potentials and edges of a bulk crystal in our DFT code (4 atoms): 3 s on 16 vCPUs (AMD EPYC).", "HSE06 band edges of a bulk crystal in our DFT code (4 atoms): 4 s on 16 vCPUs (AMD EPYC).", "r²SCAN+rVV10 relaxation of a slab in our DFT code, 3 runs (63 to 219 atoms): 58 to 405 s each on 16 vCPUs (AMD EPYC, Intel Xeon).", "r²SCAN+rVV10 single point of a slab in our DFT code (219 atoms): 340 s on 60 vCPUs (Intel Xeon).", "r²SCAN+rVV10 single point of a slab in our DFT code, 2 runs (63 to 156 atoms): 44 to 110 s each on 16 vCPUs (AMD EPYC)."]}